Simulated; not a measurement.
{"property": "local vibrational modes of a defect", "host": "crystalline InGaZnO₄, with Ga and Zn ordered in rows", "formula": "InGaZnO4", "defect": "Zn on a site of Ga paired with an interstitial H", "symbol": "Zn_Ga–H_i", "charge": "0", "space_group_of_the_host": "P2/m", "series": ["Local modes of an interstitial H paired with another defect, in crystalline InGaZnO₄, with Ga and Zn ordered in rows", "Local modes of Zn_Ga–H_i in crystalline InGaZnO₄, with Ga and Zn ordered in rows, by charge", "Local modes of Zn_Ga–H_i(0) across hosts"], "method": "Every value is calculated by DFT, and not measured, in the plane-wave PAW program VASP 6.6.1, and is in the meta-GGA r²SCAN unless it's under another method's name. The cell has 84 sites, on the lattice of r²SCAN in our DFT code, with one mean-value k-point, a cutoff of 500 eV and the PAW files Ga_d_GW, H_GW, In_d, O_GW_new and Zn_GW. Each run began with a rough one in PBEsol. The form and spin that it starts from were the lowest at this charge in HSE06, in a search of many sites, shapes and spins in our DFT code, on an earlier build, in which this charge is stable for some Fermi levels. That leaves out states whose carrier spreads into the host's bands. Such a search misses a lower form in about 4% of cases. r²SCAN relaxed that start, and moved the light atom (H#1) by ±0.02 Å along three axes. The other force constants began as the perfect supercell's in r²SCAN, with guessed springs for new bonds. Those that a local mode needs were then calculated, by further moves along it, until at least 95% of it lay along calculated moves. That analysis is by our own code. To compare methods, the screened hybrid HSE06 and the GGAs PBEsol and RPBE were each set to relax the defect in that cell, and to move it there along the highest of those modes, up to three (only the highest of a degenerate set), allowing for a small change in their shape. All keep that one lattice. Each method's own would change its values. A stretch's anharmonic levels solve Schrödinger's equation on r²SCAN's curve along that mode alone. That leaves out its coupling to bends, rotation and the neighbours' own motion, which matters most for H between two atoms or in a strong hydrogen bond. There is no dispersion term, spin–orbit coupling, temperature or zero-point expansion of the lattice.", "lab_check": "For modes of H, r²SCAN passed a check against 43 measured lines, mostly stretches, in Si, Ge, III–V and II–VI compounds and oxides. Taking the anharmonic fundamental where one is given, it was 3.3% off on average and 12% at worst, and its changes between defects in one host were 15% off, with the right sign in all 61 that were over 3%. Ten of those stretches have only a harmonic value, which was 5% too high on average. With the same anharmonic shifts, HSE06 was about 4% off (mostly too high), PBEsol 6% (mostly too low) and RPBE 3%. Over both H and heavier atoms, 45 isotope shifts were 4.6% off. Most of the measured lines were read in abstracts, reviews and tables, and no mode in a gap of the host's bands was among them.", "known_error": "In 95 defects in oxides, nitrides and other crystals with wide gaps, a cell of about twice this size changed local modes by 0.5% on average and 2.6% at most, but for one that relaxed otherwise. A 2×2×2 k-mesh changed those of about 120 defects by 0.2% on average and 3% at most. Harder PAW files at 950 eV changed 115 defects' modes by 0.5% on average and 7% at most. Moving every atom changed three defects' by at most 0.2%. A mode near a band's edge can count as local in one cell and not in another, and one can be missed if it's weakly localised, above all in a gap, or if it lies mostly on a displaced neighbour. Under 1,000 cm⁻¹ HSE06's values, which come from its forces, are now and then rough. ", "definitions": "A local mode here lies outside the perfect crystal's phonon bands (over 1% above their top, or in a gap and 2.5% clear of them), and has at least 30% of its kinetic energy on the light atoms and their neighbours. The defect's other atoms may have modes of their own, which are given apart, and only where they were calculated and lie over 2% above the bands. The point group is that of the atoms within about 3 Å of the defect, to 0.05 Å. Modes that it makes degenerate are given as one, at their mean, since the cell's shape and its k-points can split them, and can lower the point group too. Wavenumbers are harmonic unless they're called anharmonic, and are for each element's commonest isotope. Whether a mode shows in infrared absorption or Raman scattering isn't calculated. A light atom's force constants and own wavenumbers are with every other atom held, along its three principal axes, and aren't lines of a spectrum. Its quartiles are those of the wavenumbers among which its kinetic energy along that axis is shared once all atoms move. Inside the host's bands these are rough, since they rest mostly on the perfect crystal's force constants, and are no sharp lines. A small v is a vacancy.", "structure_in_r²SCAN": {"shape": "One H lies between the sites, with 1 O at 0.97 Å. One Zn lies on a 5-fold site of Ga, with 5 O at 1.94 to 2.15 Å and 1 H at 2.09 Å. Those two atoms are 2.09 Å apart.", "point_group": "Cs", "atoms_Å": {"H#1": "0.000 0.000 0.000", "O#2": "0.231 0.141 -0.934", "Zn#3": "-1.586 -0.895 -1.022", "O#4": "-1.366 -0.759 1.050"}, "largest_force_left_eV/Å": 0.007}, "electrons_in_r²SCAN": {"net_spin_μB": 0, "least_gap_within_one_spin_at_the_k_point_eV": 2.81, "energies_of_other_net_spins_above_it_unrelaxed_eV": {"2 μB": 2.85}}, "top_of_the_host's_phonon_bands_in_r²SCAN": "697 cm⁻¹, from the force constants of a perfect cell of 168 sites. Those lack the long-range field of the longest longitudinal optical waves, which may lie higher, or in a gap. Without that field a gap among the optical bands can also close, and a mode in it then isn't listed.", "local_modes": [{"r²SCAN_wavenumber_cm⁻¹": 3563, "degeneracy": 1, "lies": "411% above the host's phonon bands", "motion": "It mainly stretches O#2–H#1.", "shares_of_its_kinetic_energy": {"H#1": 0.94, "O#2": 0.06}, "moves_for_a_longest_of_1": {"H#1": "-0.19 -0.12 0.97", "O#2": "0.01 0.01 -0.06"}, "changes_of_bonds_with_those_moves": {"H#1–O#2": 1.06}, "isotopes_in_r²SCAN": [{"change": "D in place of H at H#1", "wavenumber_cm⁻¹": 2590, "shift_cm⁻¹": -973.5, "ratio_of_H's_to_D's": 1.376}, {"change": "¹⁸O in place of ¹⁶O at O#2", "wavenumber_cm⁻¹": 3552, "shift_cm⁻¹": -10.9}], "anharmonic_in_r²SCAN": {"fundamental_cm⁻¹": "not given, as the stretch pulls on the neighbours too hard for one coordinate to describe it, which makes its harmonic value rough too", "change_in_O#2–H#1_in_Å_and_energy_in_eV": ["-0.254 2.914", "-0.127 0.495", "0.000 0.000", "0.127 0.265", "0.254 0.804", "0.381 1.395", "0.508 1.957"]}, "by_method_cm⁻¹": {"r²SCAN": 3563, "HSE06": 3648, "PBEsol": 3289, "RPBE": 3451}, "methods'_range_as_%_of_their_mean": 10.3}, {"r²SCAN_wavenumber_cm⁻¹": 872, "degeneracy": 1, "lies": "25% above the host's phonon bands", "motion": "H#1 moves across its bond to O#2: a bend, or wag.", "shares_of_its_kinetic_energy": {"H#1": 0.93}, "moves_for_a_longest_of_1": {"H#1": "-0.81 -0.54 -0.25"}, "isotopes_in_r²SCAN": [{"change": "D in place of H at H#1", "no_value": "It then mixes with other modes, or no longer counts as local."}], "by_method_cm⁻¹": {"r²SCAN": 872, "HSE06": 892, "PBEsol": 911, "RPBE": 862}, "methods'_range_as_%_of_their_mean": 5.5}, {"r²SCAN_wavenumber_cm⁻¹": 809, "degeneracy": 1, "lies": "16% above the host's phonon bands", "motion": "H#1 moves across its bond to O#2: a bend, or wag.", "shares_of_its_kinetic_energy": {"H#1": 0.91, "O#2": 0.04}, "moves_for_a_longest_of_1": {"H#1": "-0.55 0.83 -0.01", "O#2": "0.03 -0.05 0.00"}, "isotopes_in_r²SCAN": [{"change": "D in place of H at H#1", "no_value": "It then mixes with other modes, or no longer counts as local."}, {"change": "¹⁸O in place of ¹⁶O at O#2", "wavenumber_cm⁻¹": 808, "shift_cm⁻¹": -1.8}], "by_method_cm⁻¹": {"r²SCAN": 809, "HSE06": 827, "PBEsol": 828, "RPBE": 811}, "methods'_range_as_%_of_their_mean": 2.2}], "light_atoms_in_r²SCAN": [{"atom": "H#1", "neighbours_Å": {"O#2": 0.973}, "nearest_N_O_or_F_that_it_faces": "O#4, at 1.88 Å from it and 2.70 Å from O#2, with an angle of 140° at the H", "principal_axes": [{"axis": "-0.19 -0.12 0.97", "force_constant_eV/Å²": 44.5, "own_wavenumber_cm⁻¹": 3465, "quartiles_cm⁻¹": [3560, 3560, 3560]}, {"axis": "-0.81 -0.55 -0.23", "force_constant_eV/Å²": 2.66, "own_wavenumber_cm⁻¹": 848, "quartiles_cm⁻¹": [870, 870, 870]}, {"axis": "-0.56 0.83 -0.01", "force_constant_eV/Å²": 2.28, "own_wavenumber_cm⁻¹": 784, "quartiles_cm⁻¹": [810, 810, 810]}], "harmonic_zero_point_energy_saved_by_D_meV": 90}], "bonds_by_method_Å": {"H#1–O#2": {"r²SCAN": 0.973, "HSE06": 0.968, "PBEsol": 0.995, "RPBE": 0.981}, "H#1···O#4": {"r²SCAN": 1.883, "HSE06": 1.886, "PBEsol": 1.797, "RPBE": 1.852}}, "host_crystal": {"primitive_cell_Å": ["6.6346 0.0248 0.0275", "-1.6479 2.8543 0.0000", "1.6985 0.9806 8.6074"], "supercell_matrices": {"84 sites": [[1, 2, -1], [0, -2, -1], [-1, 2, 0]]}}, "run_times": ["r²SCAN relaxation, force constants and local modes, in VASP, in the small cell (85 atoms): 5,850 s on 16 vCPUs (AMD EPYC).", "HSE06 relaxation and displacements, in VASP, in the small cell (85 atoms): 4,171 s on 32 vCPUs (Intel Xeon).", "PBEsol relaxation and displacements, in VASP, in the small cell (85 atoms): 753 s on 16 vCPUs (AMD EPYC).", "RPBE relaxation and displacements, in VASP, in the small cell (85 atoms): 628 s on 16 vCPUs (AMD EPYC).", "r²SCAN single point at another spin, in VASP, in the small cell (85 atoms): 391 s on 16 vCPUs (AMD EPYC)."]}